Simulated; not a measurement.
{"series": "Local modes of an atom on a site of As in In₀.₅Ga₀.₅As, with In and Ga in alternate (001) planes (the real alloy is mostly random)", "what_changes": "the atom, with its charge", "about": "These values are gathered from the members' own records, and the series may have further members that aren't given here. A pair of members is compared in the methods that have both. The methods disagree on it if two put it in opposite orders, each by more than any stated margin, and it's otherwise too close to tell if one is within that margin. Signs are counted likewise. A percentage is null where the mean size is within the margin. Agreement between methods doesn't show that they're right.", "quantities": [{"quantity": "the harmonic wavenumber of the highest local vibrational mode of the defect's light atoms and their neighbours, in cm⁻¹", "methods_and_checks": ["Plane-wave PAW DFT in VASP, by finite displacements, in cells of 64 to 224 sites. Each method relaxes the defect itself, on one fixed lattice. A mode counts as local only outside the host's phonon bands, so a defect with none may still vibrate faster than one whose mode lies in a gap between them. Another method's value is for the mode that is highest in r²SCAN, though it may not be that method's own highest. It's r²SCAN's value times their ratio, which may be from a smaller cell or fewer k-points. A small v is a vacancy. For modes of heavier atoms, r²SCAN passed a check against 45 measured lines in semiconductors, with none in an oxide. It found no mode for one. Its harmonic values of the rest were 2.0% off on average and 9% at worst, and its changes between defects in one host were 8% off, with the right sign in 269 of the 270 that were over 3%. HSE06 was about 2% off, and PBEsol and RPBE 3 to 4% too low."], "members": [{"member": "C_As(-1)", "note": "In r²SCAN it lies 107% above the host's phonon bands. The light atom with the largest share is C (93%), which is nearest to Ga at 2.05 Å and Ga at 2.05 Å.", "r²SCAN": 553.0, "HSE06": 561.0, "PBEsol": 548.0, "RPBE": 554.0}, {"member": "O_As(+1)", "note": "In r²SCAN it lies 69% above the host's phonon bands. The light atom with the largest share is O (91%), which is nearest to Ga at 1.94 Å and In at 2.22 Å.", "r²SCAN": 452.0, "HSE06": 451.0, "PBEsol": 438.0, "RPBE": 424.0}], "agreement": {"margin": 10.0, "all methods": {"on_each_member's_sign": {"agree": 2, "disagree": 0}, "on_each_pair's_order": {"agree": 1, "disagree": 0}}, "HSE06 against r²SCAN": {"on_each_member's_sign": {"agree": 2, "disagree": 0}, "on_each_pair's_order": {"agree": 1, "disagree": 0}, "mean_difference": 3.5, "mean_absolute_difference_as_percent_of_the_mean_size": 0.9, "mean_absolute_difference_in_changes_between_members_as_percent_of_their_mean_size": 8.9}, "PBEsol against r²SCAN": {"on_each_member's_sign": {"agree": 2, "disagree": 0}, "on_each_pair's_order": {"agree": 1, "disagree": 0}, "mean_difference": -9.5, "mean_absolute_difference_as_percent_of_the_mean_size": 1.9, "mean_absolute_difference_in_changes_between_members_as_percent_of_their_mean_size": 8.9}, "RPBE against r²SCAN": {"on_each_member's_sign": {"agree": 2, "disagree": 0}, "on_each_pair's_order": {"agree": 1, "disagree": 0}, "mean_difference": -13.5, "mean_absolute_difference_as_percent_of_the_mean_size": 2.9, "mean_absolute_difference_in_changes_between_members_as_percent_of_their_mean_size": 28.7}}}]}